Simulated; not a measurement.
{"formula": "SrY5Zn6", "space_group": "Cmmm", "property": "Bader charges", "method": {"name": "r²SCAN, with Bader's analysis of the density", "program": "our DFT code", "known_error": "In our tests on over 100 crystals, our DFT code's and VASP's mean charges of an element differed by 0.01 e in the median, and by about 0.3 e at most, in perchlorates, where our DFT code's match a calculation with all the electrons."}, "notes": ["Sites are numbered by element in the order of the structure's list, and are given only where an element's atoms differ by 0.05 e or more.", "A Bader charge is not an oxidation state: in a salt it's usually smaller, and in an alloy it also counts how the atoms share the space.", "Our own script averages the atoms' charges, and gives any maximum of the density on a bond between two like atoms of a non-metal or metalloid to those atoms.", "Electrons between the atoms, as in an electride, count as an atom's unless the density has a maximum there."], "values": {"mean_charges_e": {"Sr": 1.22, "Y": 1.48, "Zn": -1.44}, "charges_of_unlike_sites_e": {"Zn1": -1.5, "Zn2": -1.41}, "mean_basin_volumes_Å3": {"Sr": 19.4, "Y": 18.0, "Zn": 28.7}}, "structure": {"cell": {"a": 5.102, "b": 15.366, "c": 7.195}, "sites": [["Sr", "2a", 0, 0, 0], ["Y", "2d", 0, 0, 0.5], ["Y", "4i", 0, 0.3329, 0], ["Y", "4j", 0, 0.3362, 0.5], ["Zn", "4l", 0, 0.5, 0.2705], ["Zn", "8n", 0, 0.1734, 0.2607]], "relaxed_in": "r²SCAN", "starting_structure": "a guess, made by putting other elements into a known structure and scaling its cell"}, "ground_state": {"method": "r²SCAN", "program": "our DFT code", "energy_above_hull_meV_per_atom": 44, "magnetic_order": "none"}, "run_times": {"this_property": ["Our DFT code, r²SCAN single point with Bader charges (12 atoms, 320 k-points): 8 s on 16 vCPUs (AMD EPYC)."]}}